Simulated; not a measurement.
{"series": "Wet etching by HF with HCl, with 3 further water molecules: B–OSi(OH)₃, with OH or F on the centre", "what_changes": "the number of F groups on the centre", "about": "These values are gathered from the members' own records, and the series may have further members that aren't given here. A pair of members is compared in the methods that have both. The methods disagree on it if two put it in opposite orders, each by more than any stated margin, and it's otherwise too close to tell if one is within that margin. Signs are counted likewise. A percentage is null where the mean size is within the margin. Agreement between methods doesn't show that they're right.", "quantities": [{"quantity": "the free-energy barrier at 25 °C, in kJ/mol, as the largest rise from the separate reactants, their complex or an intermediate", "methods_and_checks": ["Each cluster is a free molecule, whose name gives the bond that breaks after a dash, or as atoms 1 and 2 of its SMILES, and one step's rate isn't a film's etch rate. The functionals' values are def2-TZVPD single points by PySCF 2.15.1, in SMD water unless another continuum is named, on B3LYP-D4's structures, which a learned potential proposed, and with B3LYP-D4's vibrations. Any CCSD(T) is Psi4 1.11's DLPNO, with MP2's correction to the basis limit and ωB97M-V's solvation. The separate reactants are the cluster alone, and the etchant with its waters, each at 1 mol/L but for water, which is pure. Every method's barrier is along the path whose top is the lowest found by ωB97M-V, though it may start from a minimum beside that path, and every method's highest free energy is on that same path, which needn't be the lowest by the other methods. These calculations missed their check against measurements. ωB97M-V's barriers are 13 kJ/mol (17%) off on average for molecules in water, and order 49 of 53 clearly different pairs rightly, but its differences are about as far off as the measured ones are large. Against films' etch rates it's 27 kJ/mol (30%) off for Si, Ge and their compounds, and 44 (54%) too low for metals' oxides. It orders only 24 of 35 clear pairs of films rightly, and wrongly makes nitride faster than silica in dilute HF, and Ge slower than Si in H₂O₂.", "The etchant's parts start together, and the cost of bringing them together from a dilute bath is left out."], "members": [{"member": "B(OH)₂–OSi(OH)₃", "note": "Associative. Its zero leaves out the coming together of Cl⁻, H₃O⁺ and HF from a dilute bath, whose free energy is +45 kJ/mol by ωB97M-V at 1 mol/L, from three waters round each.", "ωB97M-V": 35.6, "PBE0-D3(BJ)": 36.5, "r²SCAN-D4": 33.3, "LC-ωPBE-D3(BJ)": 38.9, "ωB97M-V in C-PCM": 36.7}, {"member": "B(OH)F–OSi(OH)₃", "note": "Associative. Its zero leaves out the coming together of Cl⁻, H₃O⁺ and HF from a dilute bath, whose free energy is +45 kJ/mol by ωB97M-V at 1 mol/L, from three waters round each. Its record lists a doubt.", "ωB97M-V": 35.4, "PBE0-D3(BJ)": 34.8, "r²SCAN-D4": 32.2, "LC-ωPBE-D3(BJ)": 40.3, "ωB97M-V in C-PCM": 31.5}, {"member": "BF₂–OSi(OH)₃", "note": "Associative. Its zero leaves out the coming together of Cl⁻, H₃O⁺ and HF from a dilute bath, whose free energy is +45 kJ/mol by ωB97M-V at 1 mol/L, from three waters round each. Its record lists a doubt.", "ωB97M-V": 67.3, "PBE0-D3(BJ)": 68.9, "r²SCAN-D4": 69.5, "LC-ωPBE-D3(BJ)": 71.7, "ωB97M-V in C-PCM": 54.5}], "agreement": {"margin": 4.0, "all methods": {"on_each_member's_sign": {"agree": 3, "disagree": 0}, "on_each_pair's_order": {"agree": 2, "disagree": 0, "too_close_to_tell": 1}}, "PBE0-D3(BJ) against ωB97M-V": {"on_each_member's_sign": {"agree": 3, "disagree": 0}, "on_each_pair's_order": {"agree": 2, "disagree": 0, "too_close_to_tell": 1}, "mean_difference": 0.633, "mean_absolute_difference_as_percent_of_the_mean_size": 2.2, "mean_absolute_difference_in_changes_between_members_as_percent_of_their_mean_size": 6.9}, "r²SCAN-D4 against ωB97M-V": {"on_each_member's_sign": {"agree": 3, "disagree": 0}, "on_each_pair's_order": {"agree": 2, "disagree": 0, "too_close_to_tell": 1}, "mean_difference": -1.1, "mean_absolute_difference_as_percent_of_the_mean_size": 5.6, "mean_absolute_difference_in_changes_between_members_as_percent_of_their_mean_size": 16.9}, "LC-ωPBE-D3(BJ) against ωB97M-V": {"on_each_member's_sign": {"agree": 3, "disagree": 0}, "on_each_pair's_order": {"agree": 2, "disagree": 0, "too_close_to_tell": 1}, "mean_difference": 4.2, "mean_absolute_difference_as_percent_of_the_mean_size": 9.1, "mean_absolute_difference_in_changes_between_members_as_percent_of_their_mean_size": 5.0}, "ωB97M-V in C-PCM against ωB97M-V": {"on_each_member's_sign": {"agree": 3, "disagree": 0}, "on_each_pair's_order": {"agree": 2, "disagree": 0, "too_close_to_tell": 1}, "mean_difference": -5.2, "mean_absolute_difference_as_percent_of_the_mean_size": 12.9, "mean_absolute_difference_in_changes_between_members_as_percent_of_their_mean_size": 43.6}}}, {"quantity": "the path's highest free energy above the separate reactants at 25 °C, in kJ/mol", "methods_and_checks": ["Each cluster is a free molecule, whose name gives the bond that breaks after a dash, or as atoms 1 and 2 of its SMILES, and one step's rate isn't a film's etch rate. The functionals' values are def2-TZVPD single points by PySCF 2.15.1, in SMD water unless another continuum is named, on B3LYP-D4's structures, which a learned potential proposed, and with B3LYP-D4's vibrations. Any CCSD(T) is Psi4 1.11's DLPNO, with MP2's correction to the basis limit and ωB97M-V's solvation. The separate reactants are the cluster alone, and the etchant with its waters, each at 1 mol/L but for water, which is pure. Every method's barrier is along the path whose top is the lowest found by ωB97M-V, though it may start from a minimum beside that path, and every method's highest free energy is on that same path, which needn't be the lowest by the other methods. These calculations missed their check against measurements. ωB97M-V's barriers are 13 kJ/mol (17%) off on average for molecules in water, and order 49 of 53 clearly different pairs rightly, but its differences are about as far off as the measured ones are large. Against films' etch rates it's 27 kJ/mol (30%) off for Si, Ge and their compounds, and 44 (54%) too low for metals' oxides. It orders only 24 of 35 clear pairs of films rightly, and wrongly makes nitride faster than silica in dilute HF, and Ge slower than Si in H₂O₂.", "The etchant's parts start together, and the cost of bringing them together from a dilute bath is left out."], "members": [{"member": "B(OH)₂–OSi(OH)₃", "ωB97M-V": 35.6, "PBE0-D3(BJ)": 36.5, "r²SCAN-D4": 31.0, "LC-ωPBE-D3(BJ)": 38.9, "ωB97M-V in C-PCM": 36.7}, {"member": "B(OH)F–OSi(OH)₃", "ωB97M-V": 28.7, "PBE0-D3(BJ)": 31.6, "r²SCAN-D4": 25.4, "LC-ωPBE-D3(BJ)": 35.5, "ωB97M-V in C-PCM": 31.5}, {"member": "BF₂–OSi(OH)₃", "ωB97M-V": 33.3, "PBE0-D3(BJ)": 37.8, "r²SCAN-D4": 34.9, "LC-ωPBE-D3(BJ)": 42.4, "ωB97M-V in C-PCM": 35.1}], "agreement": {"margin": 4.0, "all methods": {"on_each_member's_sign": {"agree": 3, "disagree": 0}, "on_each_pair's_order": {"agree": 0, "disagree": 0, "too_close_to_tell": 3}}, "PBE0-D3(BJ) against ωB97M-V": {"on_each_member's_sign": {"agree": 3, "disagree": 0}, "on_each_pair's_order": {"agree": 2, "disagree": 0, "too_close_to_tell": 1}, "mean_difference": 2.77, "mean_absolute_difference_as_percent_of_the_mean_size": 8.5, "mean_absolute_difference_in_changes_between_members_as_percent_of_their_mean_size": 52.2}, "r²SCAN-D4 against ωB97M-V": {"on_each_member's_sign": {"agree": 3, "disagree": 0}, "on_each_pair's_order": {"agree": 2, "disagree": 0, "too_close_to_tell": 1}, "mean_difference": -2.1, "mean_absolute_difference_as_percent_of_the_mean_size": 9.7, "mean_absolute_difference_in_changes_between_members_as_percent_of_their_mean_size": 89.9}, "LC-ωPBE-D3(BJ) against ωB97M-V": {"on_each_member's_sign": {"agree": 3, "disagree": 0}, "on_each_pair's_order": {"agree": 1, "disagree": 0, "too_close_to_tell": 2}, "mean_difference": 6.4, "mean_absolute_difference_as_percent_of_the_mean_size": 19.7, "mean_absolute_difference_in_changes_between_members_as_percent_of_their_mean_size": 84.1}, "ωB97M-V in C-PCM against ωB97M-V": {"on_each_member's_sign": {"agree": 3, "disagree": 0}, "on_each_pair's_order": {"agree": 1, "disagree": 0, "too_close_to_tell": 2}, "mean_difference": 1.9, "mean_absolute_difference_as_percent_of_the_mean_size": 5.8, "mean_absolute_difference_in_changes_between_members_as_percent_of_their_mean_size": 24.6}}}]}